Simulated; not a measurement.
{"material": "P4/mcc NbTe₄(110) on I4/m CsAgO(110)", "family": "metals on semiconductors and insulators", "design": {"substrate": "CsAgO", "film": "NbTe4", "fit": 1}, "method": "One abrupt interface between two stoichiometric slabs in vacuum, at 0 K, with the film strained to the substrate. Indices are on the axes of each space group's standard setting. Each crystal was relaxed beforehand in r²SCAN+rVV10 in VASP. The learned potential PET-MAD ranked its faces and endings, and with D3 chose the arrangement, and but for magnetic metals and some other magnets set the film's thinning and inner displacements and each slab's far face, which DFT holds as they are. r²SCAN+rVV10 in our DFT code (PAW, 480 eV, dipole correction) relaxed up to 6 Å on each side of the interface, and the same atoms of each slab alone, for up to three pairs of endings. The values are those of the pair with the highest work of separation less the cost of its two cuts, which is the potential's less what the bare slabs gain in DFT. Band edges are those of the unstrained bulk crystals in HSE06, plus any spin–orbit shift from r²SCAN in VASP, lined up by the atoms' potentials in each slab's middle, and followed to the interface along any field there.", "check_against_measurements": {"summary": "The barriers were compared with published measurements on 249 pairs, whatever face was measured and with a pair's two barriers related by its measured gap, and were 0.45 eV off for electrons and 0.53 for holes (root mean square), with the largest misses on wide gaps. Their differences between two substrates under one metal beat predicting none, though for electrons only narrowly without the gaps of over 5 eV, but those between two metals on one substrate didn't: they were 0.44 eV off against 0.38, though 70% of those measured at 0.2 eV or more had the right sign. The works were compared with those of 62 pairs, mostly from liquid drops on ceramics or glass and then raised by 28% (the median by which the solid metals' calculated surface energies exceed their liquids' measured surface tensions), and were 0.76 J/m² too high on average, most of all on nitrides, SiC and diamond, and their differences were worse than predicting none (1.04 against 0.54 J/m²). The dipole is unchecked. Where two metals' barriers were calculated to differ by 0.65 eV or more, the measured difference was typically a third of that, so a ranking of metals is the calculation's, and may not hold in real contacts. The 25 electron barriers that were calculated at 0.6 eV or less, with 1.5 eV or more for holes, were 0.5 eV too low on average. About a fifth of the library was added after this comparison: most of its magnets, ordered alloys and semimetals, every crystal of over 24 atoms, and those with Pr, Nd or a noble gas. Eleven electron barriers with those metals, seven of them Cr's, were then 0.77 eV off, or 0.43 without Cr on BN, which was 2.2 eV too low. Three more were stopped unfinished.", "properties": {"electron barrier": {"bar": "missed, with an error in a change of substrate of 0.63 eV, against a bar of 0.40 and 1.31 for predicting no change", "least_change_taken_as_resolved": "0.65 eV"}, "hole barrier": {"bar": "missed, with an error in a change of substrate of 0.80 eV, against a bar of 0.40 and 1.71 for predicting no change", "least_change_taken_as_resolved": "0.8 eV"}}, "failed": {"a barrier's change between two metals on one substrate": "an error of 0.44 eV, against a bar of 0.40 and 0.38 for predicting no change", "work of separation": "an error in a change of 1.04 J/m², against a bar of 0.45 and 0.54 for predicting no change"}}, "known_limit": "Against measurements of liquid metals on crystals with a gap, this method's works of separation did worse than predicting no change. They are those of ideal, clean faces, and can be many times the measured ones, above all on diamond, SiC and nitrides. Our DFT code often warns that a k-mesh, which is shifted off Γ, lacks the crystal's symmetry. For 107 bulk crystals with that warning, the HSE06 gaps were within 0.1 eV of VASP's. Its effect on the slabs is untested.", "warnings": ["Nothing tests how far the two crystals would react in time, or whether this interface could be grown. Other faces, endings or oxygen contents can give very different values."], "substrate": {"formula": "CsAgO", "space_group": "I4/m", "lattice_lengths_A": [10.12, 10.12, 6.149], "face": "(110)", "cells_in_the_ending": 1, "outer_planes_before_relaxing": "Cs₂AgO₂, Ag₂ at 2.2 Å", "on_the_relaxed_bare_face": "each element's outermost atom lies at a depth of 0.0 Å for Cs, 0.3 Å for Ag and 0.3 Å for O", "hse06_gap_eV": 2.73, "r2scan_rvv10_gap_without_spin_orbit_coupling_eV": 1.8, "spin_orbit_coupling_included": true, "bare_ionisation_energy_eV": 3.79, "bare_electron_affinity_eV": 1.06}, "film": {"formula": "NbTe4", "space_group": "P4/mcc", "lattice_lengths_A": [6.55, 6.55, 6.895], "face": "(110)", "cells_in_the_ending": 1, "outer_planes_before_relaxing": "Te₂, Te₂ at 1.3 Å, Nb₂ at 2.2 Å", "on_the_relaxed_bare_face": "each element's outermost atom lies at a depth of 0.0 Å for Te and 2.4 Å for Nb", "note": "The lattice lengths are the unstrained crystal's, and the bare levels the strained film's.", "bare_work_function_eV": 4.33}, "fit": "2 cells of NbTe₄(110) on 3 of CsAgO(110), with [1-1-1] along [1-13], in 132.0 Å² and 168 atoms; the film is strained by +3.8% and −0.4% in the plane and −0.2% along its normal", "values": {"electron_barrier_eV": 1.97, "hole_barrier_eV": 0.76, "work_of_separation_J_per_m2": 0.17, "shortest_distance_across_A": 3.38, "interface_dipole_eV": 1.3}, "standard_errors": {}, "definitions": {"electron_barrier_eV": "The substrate's conduction edge less the Fermi level.", "hole_barrier_eV": "The Fermi level less the substrate's valence edge.", "work_of_separation_J_per_m2": "The energy to part the interface into two relaxed slabs, with the film still strained.", "shortest_distance_across_A": "The shortest distance between an atom of the substrate and one of the film.", "interface_dipole_eV": "How far joining raises the film's levels against the substrate's, from where a common vacuum level puts them."}, "search": ["the learned potential PET-MAD, with D3's dispersion, relaxed 32 placings, and has a work of separation of 0.28 J/m² for this one", "CsAgO ends, before relaxing and in one cell of its face, in Cs₂AgO₂, Ag₂ at 2.2 Å", "NbTe₄ ends, before relaxing and in one cell of its face, in Te₂, Te₂ at 1.3 Å, Nb₂ at 2.2 Å"], "other_endings": [], "bonding": "shortest distance across 3.38 Å (Te–Ag, the film's atom first); contacts within 1.17 times their covalent radii and 0.7 Å of both atoms' shortest: Te–Cs 6.1 per nm² at 3.58–3.97 Å", "structure": {"cell_A": [[9.224, 7.156, 0.0], [-9.224, 7.156, 0.0], [0.0, 0.0, 50.4]], "symbols": "Cs Cs O Ag O Ag Ag O Ag O Cs Cs Cs Cs O Ag O Ag Ag O Ag O Cs Cs Cs Cs O Ag O Ag Ag O Ag O Cs Cs Cs Cs O Ag O Ag Ag O Ag O Cs Cs Cs Cs O Ag O Ag Ag O Ag O Cs Cs Cs Cs O Ag O Ag Ag O Ag O Cs Cs Cs Cs O Ag O Ag Ag O Ag O Cs Cs Cs Cs O Ag O Ag Ag O Ag O Cs Cs Cs Cs O Ag O Ag Ag O Ag O Cs Cs Te Te Te Te Nb Nb Te Te Te Te Te Te Te Te Nb Nb Te Te Te Te Te Te Te Te Nb Nb Te Te Te Te Te Te Te Te Nb Nb Te Te Te Te Te Te Te Te Nb Nb Te Te Te Te Te Te Te Te Nb Nb Te Te Te Te", "substrate_atoms": 108, "positions_from_the_learned_potential_A": [[3.08, 9.45, 7.61], [0.01, 12.04, 7.62], [-0.0, 9.22, 7.98], [-6.15, 7.16, 7.96], [-6.14, 5.11, 7.99], [0.0, 9.23, 10.03], [-6.15, 5.1, 10.04], [0.0, 9.21, 12.07], [-0.0, 7.16, 12.08], [-6.15, 5.12, 12.09], [3.07, 9.32, 12.19], [-0.0, 12.15, 12.2], [0.0, 9.32, 15.02], [-6.15, 4.99, 15.03], [3.07, 9.2, 15.13], [0.0, 14.3, 15.14], [0.0, 12.26, 15.15], [3.07, 9.21, 17.18], [-0.0, 12.26, 17.2], [3.07, 9.21, 19.23], [3.07, 7.16, 19.24], [-0.0, 12.27, 19.24], [-0.0, 9.32, 19.35], [-6.15, 5.0, 19.36], [3.07, 9.32, 22.18], [0.0, 12.14, 22.19], [-0.0, 9.2, 22.25], [-6.15, 7.15, 22.25], [-6.16, 5.11, 22.26], [-0.08, 9.2, 24.3], [-6.12, 5.14, 24.31], [-0.12, 9.18, 26.32], [-0.1, 7.15, 26.43], [-6.08, 5.09, 26.33], [3.08, 9.3, 26.37], [0.06, 11.93, 26.93], [-3.07, 9.45, 7.61], [3.08, 4.88, 7.62], [-6.15, 9.22, 7.98], [6.15, 7.16, 7.96], [6.16, 5.11, 7.99], [-6.15, 9.23, 10.03], [6.15, 5.1, 10.04], [-6.15, 9.21, 12.07], [-6.15, 7.16, 12.08], [6.15, 5.12, 12.09], [-3.07, 9.32, 12.19], [3.07, 5.0, 12.2], [-6.15, 9.32, 15.02], [6.15, 4.99, 15.03], [-3.07, 9.2, 15.13], [3.07, 7.15, 15.14], [3.07, 5.1, 15.15], [-3.07, 9.21, 17.18], [3.07, 5.11, 17.2], [-3.07, 9.21, 19.23], [-3.07, 7.16, 19.24], [3.07, 5.12, 19.24], [-6.15, 9.32, 19.35], [6.15, 5.0, 19.36], [-3.07, 9.32, 22.18], [3.07, 4.99, 22.19], [-6.15, 9.19, 22.27], [6.15, 7.15, 22.27], [6.15, 5.11, 22.26], [-6.12, 9.17, 24.32], [6.21, 5.08, 24.31], [-6.1, 9.21, 26.34], [-6.12, 7.15, 26.46], [6.23, 5.11, 26.33], [-3.08, 9.53, 27.22], [3.08, 5.0, 26.38], [0.0, 2.29, 7.61], [-3.07, 4.88, 7.62], [6.15, 9.22, 7.98], [0.0, 7.16, 7.96], [0.01, 5.11, 7.99], [6.15, 9.23, 10.03], [-0.0, 5.1, 10.04], [6.15, 9.21, 12.07], [6.15, 7.16, 12.08], [-0.0, 5.12, 12.09], [-0.0, 2.17, 12.19], [-3.07, 5.0, 12.2], [6.15, 9.32, 15.02], [0.0, 4.99, 15.03], [-0.0, 2.04, 15.13], [-3.07, 7.15, 15.14], [-3.07, 5.1, 15.15], [-0.0, 2.05, 17.18], [-3.07, 5.11, 17.2], [-0.0, 2.05, 19.23], [0.0, 0.01, 19.24], [-3.07, 5.12, 19.24], [6.15, 9.32, 19.35], [-0.0, 5.0, 19.36], [0.0, 2.16, 22.18], [-3.07, 4.99, 22.19], [6.15, 9.2, 22.26], [0.01, 7.16, 22.26], [0.0, 5.11, 22.25], [6.21, 9.22, 24.32], [-0.07, 5.11, 24.3], [6.23, 9.18, 26.33], [6.25, 7.14, 26.4], [-0.1, 5.12, 26.32], [0.06, 2.38, 26.94], [-3.09, 4.78, 27.21], [1.58, 3.56, 42.77], [2.79, 7.14, 42.79], [4.13, 10.72, 41.8], [-8.97, 7.14, 41.79], [2.2, 5.37, 40.57], [2.2, 8.92, 40.57], [0.01, 3.56, 39.89], [4.4, 7.15, 39.9], [3.05, 10.72, 38.42], [-7.86, 7.14, 38.41], [-3.3, 3.56, 38.32], [7.7, 7.14, 38.31], [-0.27, 3.56, 36.98], [4.67, 7.14, 36.98], [6.81, 5.35, 36.14], [6.81, 8.93, 36.14], [-4.55, 3.57, 35.3], [8.96, 7.14, 35.29], [-1.53, 3.56, 34.02], [5.89, 7.14, 33.99], [1.41, 3.59, 33.92], [2.97, 7.14, 33.71], [4.48, 10.69, 32.3], [-9.13, 7.14, 32.38], [2.14, 5.11, 31.62], [2.14, 9.2, 31.62], [0.01, 3.55, 30.67], [3.96, 7.15, 30.46], [3.36, 10.77, 29.62], [-7.63, 7.15, 29.55], [1.58, 10.72, 42.77], [-6.44, 7.14, 42.79], [4.13, 3.56, 41.8], [0.25, 7.14, 41.79], [2.2, 12.53, 40.57], [2.2, 1.77, 40.57], [0.01, 10.72, 39.89], [-4.82, 7.15, 39.9], [3.05, 3.56, 38.42], [1.36, 7.14, 38.41], [-3.3, 10.72, 38.32], [-1.53, 7.14, 38.31], [-0.27, 10.71, 36.98], [-4.55, 7.14, 36.98], [-2.41, 5.35, 36.14], [-2.41, 8.93, 36.14], [-4.55, 10.73, 35.3], [-0.27, 7.14, 35.29], [-1.53, 10.72, 34.02], [-3.34, 7.14, 33.99], [1.41, 10.71, 33.92], [-6.25, 7.14, 33.76], [4.48, 3.6, 32.3], [0.06, 7.14, 32.36], [2.16, 12.26, 31.66], [2.16, 2.04, 31.67], [0.01, 10.74, 30.67], [-5.14, 7.15, 30.56], [3.35, 3.52, 29.62], [1.45, 7.15, 29.46]], "relaxed_positions_A": [[3.08, 9.45, 7.61], [0.01, 12.04, 7.62], [-0.0, 9.22, 7.98], [-6.15, 7.16, 7.96], [-6.14, 5.11, 7.99], [0.0, 9.23, 10.03], [-6.15, 5.1, 10.04], [0.0, 9.21, 12.07], [0.0, 7.16, 12.08], [-6.15, 5.12, 12.09], [3.07, 9.32, 12.19], [0.0, 12.15, 12.2], [0.0, 9.32, 15.02], [-6.15, 4.99, 15.03], [3.07, 9.2, 15.13], [0.0, 14.3, 15.14], [0.0, 12.26, 15.15], [3.07, 9.21, 17.18], [0.0, 12.26, 17.2], [3.07, 9.21, 19.23], [3.07, 7.16, 19.24], [0.0, 12.27, 19.24], [0.0, 9.32, 19.35], [-6.15, 5.0, 19.36], [3.07, 9.32, 22.18], [0.0, 12.14, 22.19], [0.0, 9.19, 22.28], [-6.15, 7.15, 22.27], [-6.15, 5.11, 22.29], [-0.07, 9.19, 24.32], [-6.12, 5.14, 24.34], [-0.08, 9.19, 26.35], [-0.08, 7.15, 26.42], [-6.09, 5.1, 26.37], [3.09, 9.3, 26.35], [0.05, 11.94, 26.9], [-3.07, 9.45, 7.61], [3.08, 4.88, 7.62], [-6.15, 9.22, 7.98], [6.15, 7.16, 7.96], [6.16, 5.11, 7.99], [-6.15, 9.23, 10.03], [6.15, 5.1, 10.04], [-6.15, 9.21, 12.07], [-6.15, 7.16, 12.08], [6.15, 5.12, 12.09], [-3.07, 9.32, 12.19], [3.07, 5.0, 12.2], [-6.15, 9.32, 15.02], [6.15, 4.99, 15.03], [-3.07, 9.2, 15.13], [3.07, 7.15, 15.14], [3.07, 5.1, 15.15], [-3.07, 9.21, 17.18], [3.07, 5.11, 17.2], [-3.07, 9.21, 19.23], [-3.07, 7.16, 19.24], [3.07, 5.12, 19.24], [-6.15, 9.32, 19.35], [6.15, 5.0, 19.36], [-3.07, 9.32, 22.18], [3.07, 4.99, 22.19], [-6.15, 9.19, 22.29], [6.14, 7.15, 22.28], [6.15, 5.11, 22.28], [-6.12, 9.17, 24.34], [6.21, 5.09, 24.33], [-6.1, 9.21, 26.37], [-6.12, 7.15, 26.46], [6.22, 5.11, 26.35], [-3.07, 9.52, 27.15], [3.09, 5.0, 26.35], [0.0, 2.29, 7.61], [-3.07, 4.88, 7.62], [6.15, 9.22, 7.98], [0.0, 7.16, 7.96], [0.01, 5.11, 7.99], [6.15, 9.23, 10.03], [-0.0, 5.1, 10.04], [6.15, 9.21, 12.07], [6.15, 7.16, 12.08], [0.0, 5.12, 12.09], [0.0, 2.17, 12.19], [-3.07, 5.0, 12.2], [6.15, 9.32, 15.02], [0.0, 4.99, 15.03], [0.0, 2.04, 15.13], [-3.07, 7.15, 15.14], [-3.07, 5.1, 15.15], [0.0, 2.05, 17.18], [-3.07, 5.11, 17.2], [0.0, 2.05, 19.23], [0.0, 0.01, 19.24], [-3.07, 5.12, 19.24], [6.15, 9.32, 19.35], [0.0, 5.0, 19.36], [0.0, 2.16, 22.18], [-3.07, 4.99, 22.19], [6.15, 9.19, 22.28], [0.01, 7.15, 22.27], [0.0, 5.11, 22.28], [6.2, 9.21, 24.33], [-0.06, 5.12, 24.33], [6.21, 9.19, 26.35], [6.23, 7.15, 26.38], [-0.08, 5.12, 26.35], [0.05, 2.36, 26.9], [-3.07, 4.78, 27.14], [1.57, 3.57, 42.77], [2.77, 7.14, 42.79], [4.12, 10.72, 41.8], [-8.99, 7.15, 41.79], [2.19, 5.38, 40.56], [2.19, 8.92, 40.57], [0.0, 3.57, 39.89], [4.39, 7.15, 39.89], [3.03, 10.72, 38.42], [-7.87, 7.15, 38.41], [-3.31, 3.56, 38.31], [7.69, 7.14, 38.31], [-0.28, 3.56, 36.98], [4.66, 7.15, 36.98], [6.8, 5.36, 36.13], [6.8, 8.93, 36.13], [-4.57, 3.57, 35.3], [8.94, 7.14, 35.29], [-1.5, 3.57, 34.01], [5.88, 7.15, 33.99], [1.41, 3.58, 33.92], [2.94, 7.15, 33.68], [4.5, 10.7, 32.25], [-9.12, 7.15, 32.37], [2.14, 5.1, 31.61], [2.14, 9.19, 31.61], [-0.01, 3.55, 30.69], [3.94, 7.15, 30.45], [3.35, 10.77, 29.61], [-7.64, 7.15, 29.55], [1.57, 10.72, 42.77], [-6.45, 7.14, 42.79], [4.12, 3.57, 41.8], [0.24, 7.15, 41.79], [2.19, 12.53, 40.56], [2.19, 1.77, 40.57], [0.0, 10.72, 39.89], [-4.84, 7.15, 39.89], [3.03, 3.56, 38.42], [1.35, 7.15, 38.41], [-3.31, 10.72, 38.31], [-1.54, 7.14, 38.31], [-0.28, 10.72, 36.98], [-4.57, 7.15, 36.98], [-2.42, 5.36, 36.13], [-2.42, 8.93, 36.13], [-4.57, 10.73, 35.3], [-0.28, 7.14, 35.29], [-1.5, 10.72, 34.01], [-3.35, 7.15, 34.0], [1.41, 10.71, 33.92], [-6.28, 7.15, 33.74], [4.5, 3.59, 32.25], [0.08, 7.15, 32.35], [2.16, 12.26, 31.66], [2.16, 2.03, 31.66], [-0.01, 10.74, 30.68], [-5.16, 7.15, 30.56], [3.35, 3.52, 29.61], [1.42, 7.15, 29.45]], "largest_force_eV_per_A": 0.06}, "run_times": ["structure search with the learned potential PET-MAD and D3 (168 atoms): 289 s on 16 vCPUs (AMD EPYC).", "r²SCAN+rVV10 potentials and edges of a bulk crystal in our DFT code (12 atoms): 8 s on 16 vCPUs (AMD EPYC).", "HSE06 band edges of a bulk crystal in our DFT code (12 atoms): 19 s on 16 vCPUs (AMD EPYC).", "r²SCAN+rVV10 relaxation of a slab in our DFT code, 3 runs (60 to 168 atoms): 158 to 804 s each on 16 vCPUs (Intel Xeon).", "r²SCAN+rVV10 single point of a slab in our DFT code (168 atoms): 530 s on 60 vCPUs (Intel Xeon).", "r²SCAN+rVV10 single point of a slab in our DFT code, 2 runs (60 to 108 atoms): 104 to 277 s each on 16 vCPUs (Intel Xeon)."]}